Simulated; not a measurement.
{"series": "Reactions of Co(iPr-amd)2 in the gas: exchange at Co–iPr-amd", "what_changes": "the other molecule", "about": "These values are gathered from the members' own records, and the series may have further members that aren't given here. A pair of members is compared in the methods that have both. The methods disagree on it if two put it in opposite orders, each by more than any stated margin, and it's otherwise too close to tell if one is within that margin. Signs are counted likewise. A percentage is null where the mean size is within the margin. Agreement between methods doesn't show that they're right.", "quantities": [{"quantity": "the reaction's enthalpy at 298 K, in kJ/mol", "methods_and_checks": ["Single points in def2-TZVPD in PySCF, on ωB97X-D3(BJ) structures (or in a few cases ωB97X-V's) that the learned potential OrbMol-v2 proposed, with harmonic thermal terms. Each is one reaction of free molecules in the gas, which was listed by rule, and the pair may react faster in another way. Against measurements on small molecules, ωB97M-V missed three of our five marks. Its reaction enthalpies are off by 7 kJ/mol on average (8%) in 27 cases with no transition metal, which passed, and by 20 (24%) in 14 with one, which missed. Its 16 rates of abstraction are off threefold on average, which passed. Its 12 other rates are off twentyfold, and their changes between like cases by 106%, which missed. The worst are its only two of transition metals: Ti(NMe2)4 with NH3 is ten million times too slow, for no known reason, and Fe(CO)4 with H2, which changes spin, 20,000 times too fast. Its 20 activation energies are off by 7 kJ/mol (42%), which missed. In that order CCSD(T), which lacks that Ti case, is off by 6%, 16%, elevenfold, eightfold and 21%. Four more cases have no calculated rate. Nearly all the rates are of silanes and germanes, and none is of Mo, W, Ru, Rh or Ir, nor of an exchange between centres, a silylation, an addition to an oxo or a transfer of O."], "members": [{"member": "Co(iPr-amd)2 + AlH3 → CoH(iPr-amd) + AlH2(iPr-amd) (iPr-amd is N,N'-diisopropylacetamidinate, C8H17N2) (Co(iPr-amd)2 as a quartet) (CoH(iPr-amd) as a quartet)", "note": "Its own record has doubts.", "ωB97M-V": -46.7, "PW6B95-D3(BJ)": -51.8, "PBE0-D3(BJ)": -51.5, "r²SCAN-D4": -49.4}, {"member": "Co(iPr-amd)2 + BH3 → CoH(iPr-amd) + BH2N(C(CH3)(NCH(CH3)2))(CH(CH3)2) (iPr-amd is N,N'-diisopropylacetamidinate, C8H17N2) (Co(iPr-amd)2 as a quartet) (CoH(iPr-amd) as a quartet)", "note": "Its own record has doubts.", "ωB97M-V": 7.3, "PW6B95-D3(BJ)": -3.4, "PBE0-D3(BJ)": -7.9, "r²SCAN-D4": 4.3}, {"member": "Co(iPr-amd)2 + HCl → Co(iPr-amd)Cl + HiPr-amd (iPr-amd is N,N'-diisopropylacetamidinate, C8H17N2) (Co(iPr-amd)2 as a quartet) (Co(iPr-amd)Cl as a quartet)", "note": "Its own record has doubts.", "ωB97M-V": -25.8, "PW6B95-D3(BJ)": -28.5, "PBE0-D3(BJ)": -27.7, "r²SCAN-D4": -28.5}, {"member": "Co(iPr-amd)2 + HI → Co(iPr-amd)I + HiPr-amd (iPr-amd is N,N'-diisopropylacetamidinate, C8H17N2) (Co(iPr-amd)2 as a quartet) (Co(iPr-amd)I as a quartet)", "ωB97M-V": -42.5, "PW6B95-D3(BJ)": -47.0, "PBE0-D3(BJ)": -48.2, "r²SCAN-D4": -45.6}], "agreement": {"margin": 4.0, "all methods": {"on_each_member's_sign": {"agree": 3, "disagree": 1}, "on_each_pair's_order": {"agree": 5, "disagree": 0, "too_close_to_tell": 1}}, "PW6B95-D3(BJ) against ωB97M-V": {"on_each_member's_sign": {"agree": 3, "disagree": 0, "too_close_to_tell": 1}, "on_each_pair's_order": {"agree": 6, "disagree": 0}, "mean_difference": -5.75, "mean_absolute_difference_as_percent_of_the_mean_size": 18.8, "mean_absolute_difference_in_changes_between_members_as_percent_of_their_mean_size": 13.8}, "PBE0-D3(BJ) against ωB97M-V": {"on_each_member's_sign": {"agree": 3, "disagree": 1}, "on_each_pair's_order": {"agree": 5, "disagree": 0, "too_close_to_tell": 1}, "mean_difference": -6.9, "mean_absolute_difference_as_percent_of_the_mean_size": 22.6, "mean_absolute_difference_in_changes_between_members_as_percent_of_their_mean_size": 22.8}, "r²SCAN-D4 against ωB97M-V": {"on_each_member's_sign": {"agree": 4, "disagree": 0}, "on_each_pair's_order": {"agree": 5, "disagree": 0, "too_close_to_tell": 1}, "mean_difference": -2.87, "mean_absolute_difference_as_percent_of_the_mean_size": 9.4, "mean_absolute_difference_in_changes_between_members_as_percent_of_their_mean_size": 0.8}}}]}